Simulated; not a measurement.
{"material": "Fm-3m CsF(100) on R3c Ag₃AsS₃(11-20)", "family": "junctions of semiconductors and insulators", "design": {"substrate": "Ag3AsS3", "film": "CsF", "fit": 1}, "method": "One abrupt interface between two stoichiometric slabs in vacuum, at 0 K, with the film strained to the substrate. Indices are on the axes of each space group's standard setting. Each crystal was relaxed beforehand in r²SCAN+rVV10 in VASP. The learned potential PET-MAD ranked its faces and endings, and with D3 chose the arrangement, and but for magnetic metals and some other magnets set the film's thinning and inner displacements and each slab's far face, which DFT holds as they are. r²SCAN+rVV10 in our DFT code (PAW, 480 eV, dipole correction) relaxed up to 6 Å on each side of the interface, and the same atoms of each slab alone, for up to three pairs of endings. The values are those of the pair with the highest work of separation less the cost of its two cuts, which is the potential's less what the bare slabs gain in DFT. Band edges are those of the unstrained bulk crystals in HSE06, plus any spin–orbit shift from r²SCAN in VASP, lined up by the atoms' potentials in each slab's middle, and followed to the interface along any field there.", "check_against_measurements": {"summary": "The valence offsets were compared with published measurements on 103 pairs, whatever face was measured, and the conduction offsets on 40, many of them derived from measured gaps. They were 0.91 and 0.93 eV off (root mean square). Half of the valence offsets were within 0.38 eV, but 19 missed by over 1 eV, and the worst by 3.9 eV. Sorted afterwards, those with a face that is said to be made neutral by a partly filled plane, or with a warning of a field, did no better than predicting no change, and those with a gap of over 6 eV were about 1.2 eV off. The work and the dipole are unchecked. About a fifth of the library was added after this comparison: most of its magnets, ordered alloys and semimetals, every crystal of over 24 atoms, and those with Pr, Nd or a noble gas.", "properties": {"valence offset": {"bar": "missed, with a mean error in a change of 0.92 eV, against a bar of 0.35 and 1.76 for predicting no change", "least_change_taken_as_resolved": "0.95 eV"}, "conduction offset": {"bar": "missed, with a mean error in a change of 0.70 eV, against a bar of 0.35 and 1.42 for predicting no change", "least_change_taken_as_resolved": "0.95 eV"}}}, "known_limit": "Our DFT code often warns that a k-mesh, which is shifted off Γ, lacks the crystal's symmetry. For 107 bulk crystals with that warning, the HSE06 gaps were within 0.1 eV of VASP's. Its effect on the slabs is untested.", "warnings": ["Nothing tests how far the two crystals would react in time, or whether this interface could be grown. Other faces, endings or oxygen contents can give very different values."], "caution": "Some of these results are doubtful; see the notes after them.", "substrate": {"formula": "Ag3AsS3", "space_group": "R3c", "lattice_lengths_A": [10.714, 10.714, 8.835], "face": "(11-20)", "cells_in_the_ending": 1, "outer_planes_before_relaxing": "Ag, AgS₂ at 0.7 Å, Ag at 1.4 Å, As₂S₂ at 2.5 Å", "on_the_relaxed_bare_face": "each element's outermost atom lies at a depth of 0.0 Å for S, 0.6 Å for Ag and 1.8 Å for As", "hse06_gap_eV": 1.78, "r2scan_rvv10_gap_without_spin_orbit_coupling_eV": 1.21, "spin_orbit_coupling_included": true, "bare_ionisation_energy_eV": 5.5, "bare_electron_affinity_eV": 3.72}, "film": {"formula": "CsF", "space_group": "Fm-3m", "lattice_lengths_A": [5.951, 5.951, 5.951], "face": "(100)", "cells_in_the_ending": 1, "outer_planes_before_relaxing": "CsF, CsF at 3.0 Å", "on_the_relaxed_bare_face": "each element's outermost atom lies at a depth of 0.0 Å for Cs and 0.1 Å for F", "note": "The lattice lengths are the unstrained crystal's, and the bare levels the strained film's.", "hse06_gap_eV": 7.35, "r2scan_rvv10_gap_without_spin_orbit_coupling_eV": 6.09, "spin_orbit_coupling_included": true, "bare_ionisation_energy_eV": 6.87, "bare_electron_affinity_eV": -0.48}, "fit": "6 cells of CsF(100) on 2 of Ag₃AsS₃(11-20), with [01-1] along [1-102], in 109.3 Å² and 224 atoms; the film is strained by +4.0% and −1.0% in the plane and −0.3% along its normal", "values": {"valence_offset_eV": -2.74, "conduction_offset_eV": 2.83, "work_of_separation_J_per_m2": 0.33, "shortest_distance_across_A": 2.22, "interface_dipole_eV": -1.38, "alignment": "straddling (type I), with the lower conduction edge in Ag₃AsS₃ and the higher valence edge in Ag₃AsS₃"}, "standard_errors": {}, "definitions": {"valence_offset_eV": "The film's valence edge less the substrate's.", "conduction_offset_eV": "The film's conduction edge less the substrate's.", "work_of_separation_J_per_m2": "The energy to part the interface into two relaxed slabs, with the film still strained.", "shortest_distance_across_A": "The shortest distance between an atom of the substrate and one of the film.", "interface_dipole_eV": "How far joining raises the film's levels against the substrate's, from where a common vacuum level puts them."}, "search": ["the learned potential PET-MAD, with D3's dispersion, relaxed 32 placings, and has a work of separation of 0.30 J/m² for this one", "Ag₃AsS₃ ends, before relaxing and in one cell of its face, in Ag, AgS₂ at 0.7 Å, Ag at 1.4 Å, As₂S₂ at 2.5 Å", "CsF ends, before relaxing and in one cell of its face, in CsF, CsF at 3.0 Å"], "other_endings": [], "bonding": "shortest distance across 2.22 Å (F–Ag, the film's atom first); contacts within 1.17 times their covalent radii and 0.7 Å of both atoms' shortest: F–Ag 1.8 per nm² at 2.22–2.29 Å, Cs–S 7.3 per nm² at 3.39–4.01 Å, Cs–Ag 2.7 per nm² at 3.55–4.26 Å", "structure": {"cell_A": [[-3.053, 7.977, 0.0], [-10.649, -7.977, 0.0], [0.0, 0.0, 60.48]], "symbols": "Ag Ag S S Ag S As As S Ag S S Ag Ag Ag Ag S S Ag S As As S Ag S S Ag Ag Ag Ag S S Ag S As As S Ag S S Ag Ag Ag Ag S S Ag S As As S Ag S S Ag Ag Ag Ag S S Ag S As As S Ag S S Ag Ag Ag Ag S S Ag S As As S Ag S S Ag Ag Ag Ag S S Ag S As As S Ag S S Ag Ag Ag Ag S S Ag S As As S Ag S S Ag Ag Ag Ag S S Ag S As As S Ag S S Ag Ag Ag Ag S S Ag S As As S Ag S S Ag Ag Cs F Cs F Cs F Cs F Cs F Cs F Cs F Cs F Cs F Cs F Cs F Cs F Cs F Cs F Cs F Cs F Cs F Cs F Cs F Cs F Cs F Cs F Cs F Cs F Cs F Cs F Cs F Cs F Cs F Cs F Cs F Cs F Cs F Cs F Cs F Cs F Cs F Cs F Cs F Cs F Cs F Cs F", "substrate_atoms": 140, "positions_from_the_learned_potential_A": [[-11.7, -5.18, 7.63], [-4.5, -2.43, 7.83], [-1.04, 0.23, 7.54], [-5.83, 4.06, 7.06], [-3.12, -0.14, 8.78], [-3.26, 2.91, 8.98], [-6.56, 0.8, 9.24], [-4.66, 4.74, 8.88], [-5.25, -1.05, 9.6], [-8.23, 3.8, 10.37], [-1.17, 0.38, 10.96], [-5.83, 4.21, 10.81], [-3.73, 1.81, 11.14], [-3.44, -1.59, 11.74], [-3.32, 6.38, 12.14], [-6.98, 1.6, 12.76], [-2.38, 4.24, 12.81], [-4.48, 0.35, 12.94], [-4.67, 3.76, 13.53], [-1.69, -0.98, 14.47], [-4.9, -3.1, 14.6], [-3.0, 0.89, 14.6], [-6.64, 3.01, 14.72], [-6.57, -0.22, 15.66], [-2.58, 4.34, 16.25], [-4.28, 0.26, 16.38], [-5.08, 5.59, 16.44], [-5.22, 2.39, 17.05], [-1.79, 2.39, 17.5], [-5.45, -2.39, 18.11], [-0.86, 0.26, 18.17], [-6.01, 4.34, 18.29], [-3.14, -0.22, 18.89], [-3.22, 3.01, 19.83], [-6.43, 0.89, 19.95], [-4.53, 4.87, 19.95], [-5.12, -0.98, 20.08], [-8.09, 3.76, 21.02], [-1.06, 0.35, 21.61], [-5.81, 4.24, 21.74], [-3.55, 1.6, 21.79], [-3.69, -1.59, 22.4], [-3.32, 6.38, 22.86], [-6.98, 1.6, 23.47], [-2.38, 4.24, 23.52], [-4.48, 0.35, 23.65], [-4.67, 3.76, 24.24], [-1.69, -0.98, 25.18], [-4.9, -3.1, 25.31], [-3.0, 0.89, 25.31], [-6.64, 3.01, 25.44], [-6.57, -0.22, 26.37], [-2.58, 4.34, 26.97], [-4.28, 0.26, 27.09], [-5.08, 5.59, 27.15], [-5.33, 2.37, 27.8], [-1.56, 2.39, 28.1], [-5.55, -2.28, 28.81], [-0.78, 0.26, 28.99], [-6.08, 4.38, 29.01], [-3.12, -0.3, 29.45], [-3.25, 3.12, 30.28], [-6.47, 0.81, 30.86], [-4.61, 4.93, 30.67], [-5.03, -0.99, 30.84], [-7.95, 3.84, 31.28], [-0.87, 0.07, 32.64], [-5.82, 4.26, 32.43], [-2.67, 1.45, 31.85], [-3.22, -1.17, 32.7], [-7.91, 2.79, 7.63], [-11.35, -2.43, 7.83], [-7.89, 0.23, 7.54], [-9.63, -3.91, 7.06], [-9.97, -0.14, 8.78], [-7.06, -5.06, 8.98], [-10.35, -7.17, 9.24], [-8.46, -3.24, 8.88], [-12.1, -1.05, 9.6], [-12.03, -4.18, 10.37], [-8.02, 0.38, 10.96], [-9.63, -3.77, 10.81], [-10.58, 1.81, 11.14], [-10.29, -1.59, 11.74], [-7.11, -1.59, 12.14], [-10.77, -6.38, 12.76], [-6.18, -3.73, 12.81], [-11.33, 0.35, 12.94], [-8.47, -4.21, 13.53], [-8.54, -0.98, 14.47], [-11.75, -3.1, 14.6], [-9.85, 0.89, 14.6], [-10.44, -4.97, 14.72], [-13.42, -0.22, 15.66], [-6.38, -3.64, 16.25], [-11.13, 0.26, 16.38], [-8.87, -2.39, 16.44], [-9.01, -5.58, 17.05], [-8.64, 2.39, 17.5], [-12.3, -2.39, 18.11], [-7.71, 0.26, 18.17], [-9.81, -3.64, 18.29], [-9.99, -0.22, 18.89], [-7.01, -4.97, 19.83], [-10.23, -7.09, 19.95], [-8.33, -3.1, 19.95], [-11.97, -0.98, 20.08], [-11.89, -4.21, 21.02], [-7.91, 0.35, 21.61], [-9.61, -3.73, 21.74], [-10.4, 1.6, 21.79], [-10.54, -1.59, 22.4], [-7.11, -1.59, 22.86], [-10.77, -6.38, 23.47], [-6.18, -3.73, 23.52], [-11.33, 0.35, 23.65], [-8.47, -4.21, 24.24], [-8.54, -0.98, 25.18], [-11.75, -3.1, 25.31], [-9.85, 0.89, 25.31], [-10.44, -4.97, 25.44], [-13.42, -0.22, 26.37], [-6.38, -3.64, 26.97], [-11.13, 0.26, 27.09], [-8.87, -2.39, 27.15], [-8.99, -5.58, 27.79], [-8.77, 2.48, 28.48], [-12.31, -2.3, 28.78], [-7.66, 0.3, 28.97], [-9.72, -3.65, 29.05], [-10.03, -0.34, 29.3], [-7.07, -5.18, 30.85], [-10.28, -7.17, 30.91], [-8.27, -3.21, 30.79], [-11.95, -1.03, 30.87], [-11.79, -4.1, 31.24], [-7.61, 0.01, 32.61], [-9.76, -3.53, 32.45], [-9.25, 1.89, 32.94], [-9.77, -0.9, 32.02], [-7.6, 4.38, 53.42], [-7.35, -2.26, 53.32], [-7.33, -2.25, 50.43], [-7.61, 4.39, 50.49], [-7.6, 4.39, 47.46], [-7.34, -2.26, 47.46], [-7.34, -2.26, 44.49], [-7.6, 4.39, 44.49], [-7.6, 4.39, 41.53], [-7.34, -2.26, 41.53], [-7.35, -2.27, 38.58], [-7.59, 4.39, 38.49], [-7.6, 4.38, 35.5], [-7.27, -2.27, 35.78], [-6.08, 0.4, 53.42], [-8.87, 1.73, 53.32], [-8.86, 1.73, 50.43], [-6.09, 0.41, 50.49], [-6.08, 0.4, 47.46], [-8.87, 1.73, 47.46], [-8.87, 1.73, 44.49], [-6.08, 0.4, 44.49], [-6.08, 0.4, 41.53], [-8.87, 1.73, 41.53], [-8.89, 1.74, 38.44], [-6.1, 0.43, 38.53], [-5.97, 0.4, 35.54], [-9.14, 1.87, 35.19], [-8.61, -4.92, 53.42], [-11.41, -3.59, 53.32], [-11.39, -3.58, 50.43], [-8.62, -4.91, 50.49], [-8.61, -4.92, 47.46], [-11.4, -3.59, 47.46], [-11.4, -3.59, 44.49], [-8.61, -4.92, 44.49], [-8.61, -4.92, 41.53], [-11.4, -3.59, 41.53], [-11.44, -3.58, 38.57], [-8.61, -4.92, 38.56], [-8.76, -4.88, 35.54], [-11.48, -3.57, 35.72], [-10.14, -0.93, 53.42], [-12.93, 0.4, 53.32], [-12.92, 0.4, 50.43], [-10.14, -0.92, 50.49], [-10.13, -0.93, 47.46], [-12.93, 0.4, 47.46], [-12.93, 0.4, 44.49], [-10.13, -0.93, 44.49], [-10.13, -0.93, 41.53], [-12.93, 0.4, 41.53], [-12.9, 0.37, 38.58], [-10.1, -0.92, 38.5], [-10.14, -1.01, 35.52], [-12.84, 0.33, 35.8], [-2.02, 1.73, 53.42], [-4.81, 3.05, 53.32], [-4.8, 3.06, 50.43], [-2.03, 1.73, 50.49], [-2.02, 1.73, 47.46], [-4.81, 3.06, 47.46], [-4.81, 3.06, 44.49], [-2.02, 1.73, 44.49], [-2.02, 1.73, 41.53], [-4.81, 3.06, 41.53], [-4.78, 3.07, 38.57], [-2.02, 1.68, 38.55], [-1.93, 1.72, 35.59], [-4.75, 3.02, 35.77], [-3.55, 5.71, 53.42], [-3.29, -0.93, 53.32], [-3.27, -0.93, 50.43], [-3.55, 5.72, 50.49], [-3.54, 5.72, 47.46], [-3.28, -0.93, 47.46], [-3.28, -0.93, 44.49], [-3.54, 5.72, 44.49], [-3.54, 5.72, 41.53], [-3.28, -0.93, 41.53], [-3.28, -0.94, 38.46], [-3.66, 5.77, 38.49], [-3.48, 5.64, 35.3], [-3.39, -0.9, 35.03]], "relaxed_positions_A": [[-11.7, -5.18, 7.63], [-4.5, -2.43, 7.83], [-1.04, 0.23, 7.54], [-5.83, 4.06, 7.06], [-3.12, -0.14, 8.78], [-3.26, 2.91, 8.98], [-6.56, 0.8, 9.24], [-4.66, 4.74, 8.88], [-5.25, -1.05, 9.6], [-8.23, 3.8, 10.37], [-1.17, 0.38, 10.96], [-5.83, 4.21, 10.81], [-3.73, 1.81, 11.14], [-3.44, -1.59, 11.74], [-3.32, 6.38, 12.14], [-6.98, 1.6, 12.76], [-2.38, 4.24, 12.81], [-4.48, 0.35, 12.94], [-4.67, 3.76, 13.53], [-1.69, -0.98, 14.47], [-4.9, -3.1, 14.6], [-3.0, 0.89, 14.6], [-6.64, 3.01, 14.72], [-6.57, -0.22, 15.66], [-2.58, 4.34, 16.25], [-4.28, 0.26, 16.38], [-5.08, 5.59, 16.44], [-5.22, 2.39, 17.05], [-1.79, 2.39, 17.5], [-5.45, -2.39, 18.11], [-0.86, 0.26, 18.17], [-6.01, 4.34, 18.29], [-3.14, -0.22, 18.89], [-3.22, 3.01, 19.83], [-6.43, 0.89, 19.95], [-4.53, 4.87, 19.95], [-5.12, -0.98, 20.08], [-8.09, 3.76, 21.02], [-1.06, 0.35, 21.61], [-5.81, 4.24, 21.74], [-3.55, 1.6, 21.79], [-3.69, -1.59, 22.4], [-3.32, 6.38, 22.86], [-6.98, 1.6, 23.47], [-2.38, 4.24, 23.52], [-4.48, 0.35, 23.65], [-4.67, 3.76, 24.24], [-1.69, -0.98, 25.18], [-4.9, -3.1, 25.31], [-3.0, 0.89, 25.31], [-6.64, 3.01, 25.44], [-6.57, -0.22, 26.37], [-2.58, 4.34, 26.97], [-4.28, 0.26, 27.09], [-5.08, 5.59, 27.15], [-5.38, 2.34, 27.78], [-1.57, 2.39, 28.13], [-5.51, -2.35, 28.85], [-0.77, 0.25, 28.97], [-6.06, 4.38, 28.99], [-3.12, -0.3, 29.39], [-3.26, 3.1, 30.29], [-6.45, 0.82, 30.87], [-4.61, 4.92, 30.69], [-4.99, -0.97, 30.85], [-7.96, 3.8, 31.29], [-0.87, 0.03, 32.61], [-5.84, 4.25, 32.43], [-2.67, 1.4, 31.83], [-3.28, -1.21, 32.76], [-7.91, 2.79, 7.63], [-11.35, -2.43, 7.83], [-7.89, 0.23, 7.54], [-9.63, -3.91, 7.06], [-9.97, -0.14, 8.78], [-7.06, -5.06, 8.98], [-10.35, -7.17, 9.24], [-8.46, -3.24, 8.88], [-12.1, -1.05, 9.6], [-12.03, -4.18, 10.37], [-8.02, 0.38, 10.96], [-9.63, -3.77, 10.81], [-10.58, 1.81, 11.14], [-10.29, -1.59, 11.74], [-7.11, -1.59, 12.14], [-10.77, -6.38, 12.76], [-6.18, -3.73, 12.81], [-11.33, 0.35, 12.94], [-8.47, -4.21, 13.53], [-8.54, -0.98, 14.47], [-11.75, -3.1, 14.6], [-9.85, 0.89, 14.6], [-10.44, -4.97, 14.72], [-13.42, -0.22, 15.66], [-6.38, -3.64, 16.25], [-11.13, 0.26, 16.38], [-8.87, -2.39, 16.44], [-9.01, -5.58, 17.05], [-8.64, 2.39, 17.5], [-12.3, -2.39, 18.11], [-7.71, 0.26, 18.17], [-9.81, -3.64, 18.29], [-9.99, -0.22, 18.89], [-7.01, -4.97, 19.83], [-10.23, -7.09, 19.95], [-8.33, -3.1, 19.95], [-11.97, -0.98, 20.08], [-11.89, -4.21, 21.02], [-7.91, 0.35, 21.61], [-9.61, -3.73, 21.74], [-10.4, 1.6, 21.79], [-10.54, -1.59, 22.4], [-7.11, -1.59, 22.86], [-10.77, -6.38, 23.47], [-6.18, -3.73, 23.52], [-11.33, 0.35, 23.65], [-8.47, -4.21, 24.24], [-8.54, -0.98, 25.18], [-11.75, -3.1, 25.31], [-9.85, 0.89, 25.31], [-10.44, -4.97, 25.44], [-13.42, -0.22, 26.37], [-6.38, -3.64, 26.97], [-11.13, 0.26, 27.09], [-8.87, -2.39, 27.15], [-8.99, -5.58, 27.78], [-8.79, 2.5, 28.53], [-12.29, -2.36, 28.81], [-7.64, 0.3, 28.98], [-9.7, -3.65, 29.05], [-10.02, -0.34, 29.28], [-7.09, -5.2, 30.86], [-10.27, -7.18, 30.92], [-8.27, -3.22, 30.81], [-11.94, -1.03, 30.86], [-11.8, -4.12, 31.26], [-7.6, 0.01, 32.6], [-9.76, -3.52, 32.44], [-9.25, 1.91, 32.98], [-9.77, -0.86, 32.0], [-7.62, 4.39, 53.35], [-7.36, -2.26, 53.25], [-7.35, -2.25, 50.36], [-7.62, 4.4, 50.42], [-7.62, 4.39, 47.39], [-7.35, -2.26, 47.39], [-7.35, -2.26, 44.43], [-7.62, 4.39, 44.43], [-7.62, 4.39, 41.46], [-7.35, -2.26, 41.46], [-7.36, -2.26, 38.54], [-7.6, 4.39, 38.45], [-7.64, 4.41, 35.5], [-7.26, -2.26, 35.74], [-6.09, 0.4, 53.35], [-8.89, 1.73, 53.25], [-8.87, 1.74, 50.36], [-6.1, 0.41, 50.42], [-6.09, 0.4, 47.39], [-8.88, 1.73, 47.39], [-8.88, 1.73, 44.43], [-6.09, 0.4, 44.43], [-6.09, 0.4, 41.46], [-8.88, 1.73, 41.46], [-8.9, 1.75, 38.44], [-6.1, 0.41, 38.49], [-5.97, 0.42, 35.56], [-9.11, 1.86, 35.2], [-8.62, -4.92, 53.35], [-11.42, -3.59, 53.25], [-11.4, -3.58, 50.36], [-8.63, -4.91, 50.42], [-8.62, -4.91, 47.39], [-11.41, -3.59, 47.39], [-11.41, -3.59, 44.43], [-8.62, -4.91, 44.43], [-8.62, -4.91, 41.46], [-11.41, -3.59, 41.46], [-11.45, -3.57, 38.54], [-8.6, -4.92, 38.51], [-8.75, -4.88, 35.53], [-11.47, -3.57, 35.69], [-10.15, -0.93, 53.35], [-12.94, 0.4, 53.25], [-12.93, 0.41, 50.36], [-10.16, -0.92, 50.42], [-10.15, -0.93, 47.39], [-12.94, 0.4, 47.39], [-12.94, 0.4, 44.43], [-10.15, -0.93, 44.43], [-10.15, -0.93, 41.46], [-12.94, 0.4, 41.46], [-12.92, 0.38, 38.54], [-10.11, -0.92, 38.48], [-10.14, -1.01, 35.53], [-12.82, 0.33, 35.76], [-2.03, 1.73, 53.35], [-4.83, 3.06, 53.25], [-4.81, 3.07, 50.36], [-2.04, 1.74, 50.42], [-2.03, 1.73, 47.39], [-4.82, 3.06, 47.39], [-4.82, 3.06, 44.43], [-2.03, 1.73, 44.43], [-2.03, 1.73, 41.46], [-4.82, 3.06, 41.46], [-4.8, 3.08, 38.54], [-2.03, 1.69, 38.49], [-1.95, 1.76, 35.56], [-4.75, 3.03, 35.74], [-3.56, 5.72, 53.35], [-3.3, -0.93, 53.25], [-3.29, -0.92, 50.36], [-3.57, 5.73, 50.42], [-3.56, 5.72, 47.39], [-3.3, -0.93, 47.39], [-3.3, -0.93, 44.43], [-3.56, 5.72, 44.43], [-3.56, 5.72, 41.46], [-3.3, -0.93, 41.46], [-3.29, -0.94, 38.46], [-3.63, 5.76, 38.45], [-3.48, 5.66, 35.35], [-3.36, -0.88, 35.02]], "largest_force_eV_per_A": 0.022}, "notes_on_the_results": {"warnings": ["The joined cell has rearranged, moving an atom of Ag in Ag₃AsS₃ by 1.5 Å, and another search could end elsewhere."]}, "run_times": ["structure search with the learned potential PET-MAD and D3 (224 atoms): 565 s on 16 vCPUs (AMD EPYC).", "r²SCAN+rVV10 potentials and edges of a bulk crystal in our DFT code, 2 runs (2 to 14 atoms): 6 to 33 s each on 16 vCPUs (AMD EPYC).", "HSE06 band edges of a bulk crystal in our DFT code, 2 runs (2 to 14 atoms): 6 to 117 s each on 16 vCPUs (AMD EPYC).", "r²SCAN+rVV10 relaxation of a slab in our DFT code, 3 runs (84 to 224 atoms): 130 to 2,120 s each on 16 vCPUs (Intel Xeon).", "r²SCAN+rVV10 single point of a slab in our DFT code (224 atoms): 462 s on 60 vCPUs (Intel Xeon).", "r²SCAN+rVV10 single point of a slab in our DFT code, 2 runs (84 to 140 atoms): 197 to 516 s each on 16 vCPUs (Intel Xeon)."]}